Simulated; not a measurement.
{"series": "Adsorption of AlCl3 on hydroxylated HfO₂", "what_changes": "its form and face", "about": "These values are gathered from the members' own records, and the series may have further members that aren't given here. A pair of members is compared in the methods that have both. The methods disagree on it if two put it in opposite orders, each by more than any stated margin, and it's otherwise too close to tell if one is within that margin. Signs are counted likewise. A percentage is null where the mean size is within the margin. Agreement between methods doesn't show that they're right.", "quantities": [{"quantity": "adsorption energy, in eV", "methods_and_checks": ["Plane-wave PAW DFT, with one adsorbate in a periodic slab's cell. A learned potential proposed the poses, r²SCAN+rVV10 relaxed the best, and the other functionals took its lowest structure, which they relaxed again on metals and left as it was elsewhere, so another form may be lower in them. Each value is for the lowest structure found in which the adsorbate stays whole, counted from the clean slab and the free adsorbate, and is negative for binding. A member that reacted in every start, or in effect in its lowest structure, is missing. Reactions weren't searched for and no barrier was calculated, so a member with no remark on a lower product may be only metastable too. Members can also differ in their cell, as each one's coverage shows, and unlike surfaces in their slab's thickness and in how fully they're ended."], "members": [{"member": "hydroxylated monoclinic HfO₂(-111), with 2.3 terminal OH and 2.3 bridging OH per nm²", "note": "0.8 per nm²; Cl bonded to the surface's Hf at 2.62 Å; counted from the monomer, though its vapour can be largely dimers; its class is unchecked against measurements", "r²SCAN+rVV10": -3.42, "rev-vdW-DF2": -2.95, "RPBE-D3": -2.66, "HSE06-D3": -3.66, "ωB97M-V": -3.44}, {"member": "hydroxylated monoclinic HfO₂(001), with 7.6 bridging OH per nm²", "note": "0.9 per nm²; Al bonded to the surface's O at 1.76 Å, hydrogen-bonded; counted from the monomer, though its vapour can be largely dimers; the search also met a lower product of a reaction, at -3.35 eV in r²SCAN+rVV10; its class is unchecked against measurements", "r²SCAN+rVV10": -2.82, "rev-vdW-DF2": -2.44, "RPBE-D3": -2.29, "HSE06-D3": -3.0, "ωB97M-V": -2.87}, {"member": "amorphous HfO₂ with 6.7 OH per nm²", "note": "0.8 per nm²; Al bonded to the surface's O at 1.75 Å, hydrogen-bonded, with 1 O–H bond of the slab opened, reaching below the outermost atoms; counted from the monomer, though its vapour can be largely dimers; its class is unchecked against measurements", "r²SCAN+rVV10": -2.95, "rev-vdW-DF2": -2.64, "RPBE-D3": -2.47, "HSE06-D3": -3.13, "ωB97M-V": -2.9}], "agreement": {"margin": 0.05, "all methods": {"on_each_member's_sign": {"agree": 3, "disagree": 0}, "on_each_pair's_order": {"agree": 2, "disagree": 0, "too_close_to_tell": 1}}, "rev-vdW-DF2 against r²SCAN+rVV10": {"on_each_member's_sign": {"agree": 3, "disagree": 0}, "on_each_pair's_order": {"agree": 3, "disagree": 0}, "mean_difference": 0.387, "mean_absolute_difference_as_percent_of_the_mean_size": 12.6, "mean_absolute_difference_in_changes_between_members_as_percent_of_their_mean_size": 26.7}, "RPBE-D3 against r²SCAN+rVV10": {"on_each_member's_sign": {"agree": 3, "disagree": 0}, "on_each_pair's_order": {"agree": 3, "disagree": 0}, "mean_difference": 0.59, "mean_absolute_difference_as_percent_of_the_mean_size": 19.3, "mean_absolute_difference_in_changes_between_members_as_percent_of_their_mean_size": 46.7}, "HSE06-D3 against r²SCAN+rVV10": {"on_each_member's_sign": {"agree": 3, "disagree": 0}, "on_each_pair's_order": {"agree": 3, "disagree": 0}, "mean_difference": -0.2, "mean_absolute_difference_as_percent_of_the_mean_size": 6.5, "mean_absolute_difference_in_changes_between_members_as_percent_of_their_mean_size": 10.0}, "ωB97M-V against r²SCAN+rVV10": {"on_each_member's_sign": {"agree": 3, "disagree": 0}, "on_each_pair's_order": {"agree": 2, "disagree": 0, "too_close_to_tell": 1}, "mean_difference": -0.00667, "mean_absolute_difference_as_percent_of_the_mean_size": 1.3, "mean_absolute_difference_in_changes_between_members_as_percent_of_their_mean_size": 16.7}}}]}